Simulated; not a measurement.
{"film": "amorphous In–Ga–Zn oxide (In:Ga:Zn = 1:3:6)", "defect": "an added O₂ molecule", "series": "O₂ molecules in amorphous In–Ga–Zn oxide (In:Ga:Zn = 1:3:6), from site to site", "method": "Plane-wave PAW DFT in our DFT code, at the one k-point (¼, ¼, ¼) and at the film's own fixed lattice. r²SCAN found the structures, with the middle of a smooth cutoff at 330 eV in the searches and then at 540 eV. HSE06, DD-PBE0 and HISS are single points at those structures, at 510 eV. DD-PBE0 has 1/ε∞ = 0.288 of exact exchange, by the film's calculated ε∞, and HISS is a double range-separated hybrid. An even number of electrons was relaxed without spin, and then tested for a lower magnetic state in r²SCAN, but not in the hybrids. \"HSE06, relaxed\" is no single point, but has each structure converged again in HSE06. At each charge DFT relaxed starting structures about the site. Where a first round of those gave a form of the wanted sort, with an even number of electrons, a learned potential proposed more. The lowest form of that sort was taken, which needn't be the lowest in the cell. Where hops were searched, it then settled, step by step, into any lower minimum that it reaches with its charge kept, either over less than 0.2 eV or, if that minimum is no hop away, by a way no higher than its lowest hop. The film wasn't annealed about it. The two added O stay bonded: as a molecule at 0, a superoxide at −1 and a peroxide at −2. Unlike other even forms, the molecule was relaxed with spin, as a triplet, and has to keep at least 1.4 of its spin of 2 on its own atoms. Two separate added O may lie lower, and so may the charge −4, as two oxide ions. The first starts lay within about 3.5 Å of the chosen O, and were followed wherever they relaxed to. No dispersion correction was added, which would lower a molecule's energy in the film. Its turning and rattling are treated as harmonic vibrations, which is crude in a wide void. A hop moves the defect by over 1.5 Å, or changes which anions are bonded to each other. It keeps its charge all the way, and in r²SCAN has a barrier back of at least 0.15 eV. Ways on which the charge leaves for a band weren't aimed at, and don't count. A hop may only cross the void that it's in, and leaving that can take several times as much, so the lowest doesn't show how mobile it is. It starts beside its cell's widest void, so the barriers to leaving that are probably higher than those between narrower places. Only the triplet's moves to other voids were aimed at, and at most sites only to those in which the molecule has at least 1.6 of its spin. That shuts out narrow voids, and any where it shares its spin with the film's O. A way counts if it keeps 1.4 at every minimum, though it may have less at a saddle. Splitting, or bonding to the film's O as a singlet, may be easier. A hop's barrier is r²SCAN's highest saddle over the start, with no zero-point energy or correction for images. Where it has several, those within 0.1 eV of that one were tested too, and some lower ones, as where its prefactor is large. Its rate adds the waiting time over any of them that lengthens the wait by a quarter or more in some method. An untested one may still be the slowest. A rate is along that one way, and counts no time in any minimum but the start. A hop's end may fall further. A single hop may be undone, so these aren't the activation energies of diffusion. Climbing-image nudged elastic bands (NEBs) ran towards the likeliest neighbouring minima. A saddle was sought at each hump, and any that converged was relaxed down both sides, until saddles, or NEBs with no hump, joined the two ends, or a few rounds had run. The lowest hops found are given, with each sort of end in turn. Rates are from harmonic transition-state theory with quantum modes and no thermal expansion, times Skodje and Truhlar's tunnelling factor for a parabolic barrier. A prefactor is one saddle's rate divided by exp(−barrier/kT), so it includes the zero-point energy, which the barrier leaves out. Every method's rate has r²SCAN's prefactor, in which any other mode within 15 cm⁻¹ of zero counts as 15. The modes are the whole cell's, at the lower cutoff. Structures and charges are r²SCAN's. A way that was still unjoined after a few rounds of NEBs was dropped, unless those put it under every joined hop, in which case more were run. In, Ga and Zn count as bonded to O, F or N within 2.65, 2.35 and 2.5 Å, and to Cl within 0.35 more. Two anions are bonded within 2.1 Å, or 2.3 with Cl. A metal's count of O leaves out an added O₂. Its bond to O is broken or made if it passes that length by 0.15 Å on both sides.", "film's_making": "The film is modelled by 8 cubic, periodic and stoichiometric cells of 154 atoms, with no surface and no hydrogen of their own. A learned potential cooled each from a melt, at 10 K/ps from 1,900 to 700 K, at no pressure. r²SCAN relaxed the cells to zero pressure, though a cube keeps a shear stress of about 1 GPa, and aged them: it put a vacancy (neutral, and +2) or a proton at each O, or a hydride beside each metal atom, relaxed, undid that and relaxed again, and kept any form that was over 0.04 eV lower with no O–O or metal–metal bond. A wider search can still find lower ones. A sputtered or ALD film isn't made so, and its structure may differ.", "known_errors": "At 14 sites of seven such defects in two compositions, r²SCAN's search was repeated with about twice the starts and paths. Two, of F and Cl in an O's place, found lower starts and hadn't ended. Of the others' 14 lowest barriers, eight stayed within 0.05 eV, and six fell, by 3 to 23%, so a lower hop is often missed. Converged again in cells four times as large, in r²SCAN at the lower cutoff, 13 barriers moved by 0.06 eV (root mean square; 4% of their mean), and one of them by about 20%. Another, which moves 26 atoms, didn't converge there. At the same structures, 94 r²SCAN barriers, none of them O₂'s, differed in VASP by 0.05 eV (root mean square; 4% of their mean), and the oxide ion's by 9%. Against the RPA at the same structures, 131 barriers of F, Cl, N₂ and the oxide ion differed by 8% in r²SCAN, 4% in HSE06, 5% in DD-PBE0 and 14% in HISS (root mean squares, over their mean of 1.3 eV). These defects' prefactors weren't tested, and nor was the harmonic approximation.", "lab_check": "We know of no measured barrier or rate that is surely this defect's, so these values are unchecked.", "cell": {"atoms": "In7 Ga21 Zn42 O84", "side_Å": 12.59, "film's_density_g/cm³": 5.44}, "site": "cell 7, site 131, an O that was chosen beside its cell's widest void", "charges": [{"charge": "0", "start": {"it_is": "a triplet O₂ molecule", "bonds": ["O–O at 1.208 Å"], "its_anions": [{"atom": "O", "its_metals_(and_how_many_O_each_has)": "none", "Bader_charge_e": -0.08, "spin": 0.9}, {"atom": "O", "its_metals_(and_how_many_O_each_has)": "none", "Bader_charge_e": -0.02, "spin": 0.96}]}, "other_charges'_lowest_forms,_with_electrons_at_the_conduction_edge": {"−1": {"away_Å": 0.2, "over_this_start,_with_that_move_but_no_barrier_eV": {"r²SCAN": -0.2, "HSE06": -0.42, "DD-PBE0": -0.84, "HISS": -0.73, "HSE06, relaxed": -0.44}}, "−2": {"away_Å": 6.4, "over_this_start,_with_that_move_but_no_barrier_eV": {"r²SCAN": -0.61, "HSE06": -0.99, "DD-PBE0": -1.88, "HISS": -1.77, "HSE06, relaxed": -1.02}}}, "search": "12 relaxations at neighbouring places, 10 NEBs and 9 saddles, some of which may be the same", "hops": "None with a converged saddle, and its charge and spin kept all the way, was found within about 3.5 eV, which doesn't show that there is none.", "notes": ["r²SCAN's search found a way at about 2.50 eV on which its charge or spin doesn't stay in place, and which isn't counted.", "In r²SCAN, HSE06, DD-PBE0, HISS and relaxed HSE06, another charge's lowest form lies under this one, so it may sooner change its charge in a film that has free electrons. Doing so in place may take more."]}], "note_on_the_runs": "A run of rough relaxations has up to four, with the time of all and the steps of the longest.", "run_times": ["rough r²SCAN relaxations of a search, in our DFT code, 3 runs (156 atoms): 960 to 1,159 s each on 8 vCPUs (AMD EPYC, Intel Xeon).", "rough r²SCAN bands, with their saddles and descents, in our DFT code, 9 runs (156 atoms): 936 to 7,573 s each on 8 vCPUs (Intel Xeon).", "rough r²SCAN bands, with their saddles and descents, in our DFT code (156 atoms): 2,715 s on 16 vCPUs (AMD EPYC)."]}